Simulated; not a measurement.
{"formula": "InNb3(PO4)6", "space_group": "R3", "property": "effective masses", "method": {"name": "r²SCAN without spin–orbit coupling or phonons, as the bare bands' conductivity masses, averaged over each edge's carriers at 300 K", "program": "The DFT code and BoltzTraP2 26.3.1"}, "notes": ["A carrier's mass is the harmonic mean over directions.", "The distance to the next band is the least at one k-point, among the states within 0.1 eV of the edge.", "Spin–orbit coupling on its heavy atoms can change the masses markedly.", "Coordinates of k are in the reciprocal axes of the conventional cell.", "The remaining notes are on the crystal's structure and ground state.", "In a wide-gap oxide of Ti, V, Nb, Ta, Mo or W, the gap in r²SCAN is typically 0 to 15% below the measured edge of absorption, by our tests."], "caution": "Some of these results are doubtful; see the notes after them.", "structure": {"cell": {"a": 8.691, "c": 22.373}, "sites": [["In", "3a", 0, 0, 0.0006], ["Nb", "3a", 0, 0, 0.2186], ["Nb", "3a", 0, 0, 0.5009], ["Nb", "3a", 0, 0, 0.7171], ["P", "9b", 0.0019, 0.7181, 0.1087], ["P", "9b", 0.0557, 0.3834, 0.2763], ["O", "9b", 0.0058, 0.8136, 0.4545], ["O", "9b", 0.0174, 0.1902, 0.2689], ["O", "9b", 0.0531, 0.8432, 0.7647], ["O", "9b", 0.0616, 0.8388, 0.0558], ["O", "9b", 0.1589, 0.481, 0.2199], ["O", "9b", 0.1594, 0.6873, 0.8322], ["O", "9b", 0.1704, 0.4432, 0.6143], ["O", "9b", 0.1803, 0.4631, 0.3308]], "relaxed_in": "r²SCAN", "starting_structure": "a guess, made by putting other elements into another crystal's structure, and relaxing or resizing it with learned potentials"}, "values": {"electron_mass_mₑ": 6.7, "electron_masses_by_direction_mₑ": {"in the ab plane": 6.5, "along c": 7.2}, "electron_density_of_states_mass_mₑ": 8.5, "effective_density_of_conduction_states_at_300_K_per_cm3": 6.2e+20, "conduction_bottom_at": "zone-boundary point k = (0, 0, 1.5)", "distance_to_the_next_conduction_band_eV": 0.0, "hole_mass_mₑ": 11, "hole_masses_by_direction_mₑ": {"in the ab plane": 17, "along c": 6.7}, "hole_density_of_states_mass_mₑ": 14, "effective_density_of_valence_states_at_300_K_per_cm3": 1.3e+21, "valence_top_at": "near k = (0.07, 0.13, 0.33)", "distance_to_the_next_valence_band_eV": 0.0}, "ground_state": {"method": "r²SCAN", "program": "dft", "energy_above_hull_meV_per_atom": 0, "magnetic_order": "none"}, "notes_on_the_results": {"on_the_method": {"known_error": "We have no test on bands as narrow as its electrons' and holes', whose masses depend strongly on the functional, and whose real carriers often hop as small polarons."}}, "run_times": {"this_property": ["r²SCAN single point with band energies, 5 runs (34 atoms, 25 k-points): from 21 s (bands at 23 k-points) to 4.1 min (bands at 320 k-points) on 16 vCPUs, summing to 8.2 min.", "r²SCAN single point with band energies (34 atoms, 25 k-points, bands at 1 k-point): 23 s on 4 vCPUs (Intel Xeon).", "BoltzTraP2, band interpolation and Boltzmann transport (34 atoms, 14 bands, 208 irreducible k-points): 5 s on 4 vCPUs (Intel Xeon).", "Together these used 2.2 vCPU-hours."]}}